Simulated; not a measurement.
{"material": "F-43m YPtSb(110) on P4₂/mnm MnF₂(100)", "family": "junctions of semiconductors and insulators", "design": {"substrate": "MnF2", "film": "YPtSb", "fit": 1}, "method": "One abrupt interface between two stoichiometric slabs in vacuum, at 0 K, with the film strained to the substrate. Indices are on the axes of each space group's standard setting. Each crystal was relaxed beforehand in r²SCAN+rVV10 in VASP. The learned potential PET-MAD ranked its faces and endings, and with D3 chose the arrangement, and but for magnetic metals and some other magnets set the film's thinning and inner displacements and each slab's far face, which DFT holds as they are. r²SCAN+rVV10 in our DFT code (PAW, 480 eV, dipole correction) relaxed up to 6 Å on each side of the interface, and the same atoms of each slab alone, for up to three pairs of endings. The values are those of the pair with the highest work of separation less the cost of its two cuts, which is the potential's less what the bare slabs gain in DFT. Band edges are those of the unstrained bulk crystals in HSE06, plus any spin–orbit shift from r²SCAN in VASP, lined up by the atoms' potentials in each slab's middle, and followed to the interface along any field there.", "check_against_measurements": {"summary": "The valence offsets were compared with published measurements on 103 pairs, whatever face was measured, and the conduction offsets on 40, many of them derived from measured gaps. They were 0.91 and 0.93 eV off (root mean square). Half of the valence offsets were within 0.38 eV, but 19 missed by over 1 eV, and the worst by 3.9 eV. Sorted afterwards, those with a face that is said to be made neutral by a partly filled plane, or with a warning of a field, did no better than predicting no change, and those with a gap of over 6 eV were about 1.2 eV off. The work and the dipole are unchecked. About a fifth of the library was added after this comparison: most of its magnets, ordered alloys and semimetals, every crystal of over 24 atoms, and those with Pr, Nd or a noble gas.", "properties": {"valence offset": {"bar": "missed, with a mean error in a change of 0.92 eV, against a bar of 0.35 and 1.76 for predicting no change", "least_change_taken_as_resolved": "0.95 eV"}, "conduction offset": {"bar": "missed, with a mean error in a change of 0.70 eV, against a bar of 0.35 and 1.42 for predicting no change", "least_change_taken_as_resolved": "0.95 eV"}}}, "known_limit": "Our DFT code often warns that a k-mesh, which is shifted off Γ, lacks the crystal's symmetry. For 107 bulk crystals with that warning, the HSE06 gaps were within 0.1 eV of VASP's. Its effect on the slabs is untested.", "warnings": ["HSE06 can miss a magnet's gap by over 1 eV. It makes those of iron(III)'s and chromium(III)'s oxides too wide, and those of manganese(II)'s compounds too narrow.", "Nothing tests how far the two crystals would react in time, or whether this interface could be grown. Other faces, endings or oxygen contents can give very different values."], "caution": "Some of these results are doubtful; see the notes after them.", "substrate": {"formula": "MnF2", "space_group": "P4_2/mnm", "lattice_lengths_A": [4.835, 4.835, 3.29], "face": "(100)", "cells_in_the_ending": 1, "outer_planes_before_relaxing": "F, Mn at 0.9 Å, F at 1.9 Å, F at 2.4 Å", "on_the_relaxed_bare_face": "each element's outermost atom lies at a depth of 0.0 Å for F and 0.9 Å for Mn", "space_group_note": "The group is that without the spins. The cell was relaxed in a magnetic order of lower symmetry.", "hse06_gap_eV": 4.82, "r2scan_rvv10_gap_without_spin_orbit_coupling_eV": 2.88, "spin_orbit_coupling_included": false, "bare_ionisation_energy_eV": 7.56, "bare_electron_affinity_eV": 2.75}, "film": {"formula": "YPtSb", "space_group": "F-43m", "lattice_lengths_A": [6.566, 6.566, 6.566], "face": "(110)", "cells_in_the_ending": 1, "outer_planes_before_relaxing": "YPtSb, YPtSb at 2.3 Å", "on_the_relaxed_bare_face": "each element's outermost atom lies at a depth of 0.0 Å for Sb, 0.2 Å for Y and 0.3 Å for Pt", "note": "The lattice lengths are the unstrained crystal's, and the bare levels the strained film's.", "hse06_gap_eV": 0.64, "r2scan_rvv10_gap_without_spin_orbit_coupling_eV": 0.53, "spin_orbit_coupling_included": true, "bare_ionisation_energy_eV": 3.73, "bare_electron_affinity_eV": 3.09}, "fit": "1 cell of YPtSb(110) on 2 of MnF₂(100), with [1-10] along [010], in 31.8 Å² and 78 atoms; the film is strained by +4.2% and +0.2% in the plane and −1.5% along its normal", "values": {"valence_offset_eV": 2.64, "conduction_offset_eV": -1.54, "work_of_separation_J_per_m2": 0.98, "shortest_distance_across_A": 2.26, "interface_dipole_eV": -1.2, "alignment": "straddling (type I), with the lower conduction edge in YPtSb and the higher valence edge in YPtSb"}, "standard_errors": {}, "definitions": {"valence_offset_eV": "The film's valence edge less the substrate's.", "conduction_offset_eV": "The film's conduction edge less the substrate's.", "work_of_separation_J_per_m2": "The energy to part the interface into two relaxed slabs, with the film still strained.", "shortest_distance_across_A": "The shortest distance between an atom of the substrate and one of the film.", "interface_dipole_eV": "How far joining raises the film's levels against the substrate's, from where a common vacuum level puts them."}, "search": ["the learned potential PET-MAD, with D3's dispersion, relaxed 32 placings, and has a work of separation of 0.97 J/m² for this one", "MnF₂ ends, before relaxing and in one cell of its face, in F, Mn at 0.9 Å, F at 1.9 Å, F at 2.4 Å", "YPtSb ends, before relaxing and in one cell of its face, in YPtSb, YPtSb at 2.3 Å", "the potential has no spin, and was given Zn in place of Mn", "in the search, magnetic MnF₂ kept its bulk's structure throughout"], "other_endings": [], "bonding": "shortest distance across 2.26 Å (Y–F, the film's atom first); contacts within 1.17 times their covalent radii and 0.7 Å of both atoms' shortest: Y–F 6.3 per nm² at 2.26–2.39 Å, Pt–Mn 3.1 per nm² at 2.69 Å, Sb–Mn 3.1 per nm² at 3.02 Å", "magnetism": ["bulk MnF₂ is antiferromagnetic, with 4.6 µB on Mn, which came lowest from 7 collinear starts in VASP's r²SCAN before it was relaxed, by 15 meV for each magnetic atom; longer and non-collinear orders weren't tried, and the real crystal's may differ", "in our DFT code's spheres, which differ from VASP's, its magnetic atoms nearest the interface have 4.0 to 4.2 µB on Mn, against 4.1 µB on Mn at the bare face; inside the slab they have 4.2 µB on Mn", "MnF₂'s cells are counted as magnetic ones, and its slab's moments needn't cancel", "with spins started as in the bulk, the joined cell has 0.0 µB, and its parts 0.0"], "moments_of_the_structures_atoms_bohr_magnetons": [-0.07, -4.18, -0.02, 0.02, 4.2, 0.03, -0.03, -4.2, -0.03, 0.03, 4.2, 0.03, -0.03, -4.2, -0.03, 0.03, 4.2, 0.03, -0.03, -4.2, -0.01, 0.04, 4.01, 0.04, -0.07, -4.18, -0.02, 0.02, 4.2, 0.03, -0.03, -4.2, -0.03, 0.03, 4.2, 0.03, -0.03, -4.2, -0.03, 0.03, 4.2, 0.02, -0.03, -4.11, -0.03, 0.04, 4.16, 0.05, 0.0, -0.0, 0.0, 0.0, 0.0, 0.0, 0.0, 0.0, 0.0, 0.0, 0.0, -0.0, 0.0, 0.0, 0.0, 0.0, 0.0, -0.0, 0.0, 0.0, 0.0, 0.0, 0.0, 0.0, 0.02, 0.01, -0.0, 0.01, 0.07, 0.02], "structure": {"cell_A": [[0.0, 4.835, 0.0], [-6.579, 0.0, 0.0], [0.0, 0.0, 56.0]], "symbols": "F Mn F F Mn F F Mn F F Mn F F Mn F F Mn F F Mn F F Mn F F Mn F F Mn F F Mn F F Mn F F Mn F F Mn F F Mn F F Mn F Y Pt Sb Y Pt Sb Y Pt Sb Y Pt Sb Y Pt Sb Y Pt Sb Y Pt Sb Y Pt Sb Y Pt Sb Y Pt Sb", "substrate_atoms": 48, "positions_from_the_learned_potential_A": [[-3.29, 1.47, 7.4], [-1.64, 2.42, 8.35], [-3.29, 3.37, 9.3], [-1.64, 0.95, 9.82], [-3.29, 4.84, 10.77], [-1.64, 3.89, 11.72], [-3.29, 1.47, 12.24], [-1.64, 2.42, 13.19], [-3.29, 3.37, 14.14], [-1.64, 0.95, 14.66], [-3.29, 4.84, 15.61], [-1.64, 3.89, 16.55], [-3.29, 1.47, 17.08], [-1.64, 2.42, 18.02], [-3.29, 3.37, 18.97], [-1.64, 0.95, 19.49], [-3.29, 0.0, 20.44], [-1.64, 3.89, 21.39], [-3.29, 1.47, 21.91], [-1.64, 2.42, 22.86], [-3.29, 3.37, 23.81], [-1.64, 0.95, 24.33], [-3.29, 0.0, 25.28], [-1.64, 3.89, 26.22], [0.0, 1.47, 7.4], [-4.93, 2.42, 8.35], [0.0, 3.37, 9.3], [-4.93, 0.95, 9.82], [0.0, 4.84, 10.77], [-4.93, 3.89, 11.72], [0.0, 1.47, 12.24], [-4.93, 2.42, 13.19], [0.0, 3.37, 14.14], [-4.93, 0.95, 14.66], [0.0, 4.84, 15.61], [-4.93, 3.89, 16.55], [0.0, 1.47, 17.08], [-4.93, 2.42, 18.02], [0.0, 3.37, 18.97], [-4.93, 0.95, 19.49], [0.0, 0.0, 20.44], [-4.93, 3.89, 21.39], [0.0, 1.47, 21.91], [-4.93, 2.42, 22.86], [0.0, 3.37, 23.81], [-4.93, 0.95, 24.33], [0.0, 0.0, 25.28], [-4.93, 3.89, 26.22], [-0.96, 4.54, 48.48], [-5.92, 2.12, 48.32], [-4.31, 4.54, 48.6], [-4.24, 2.13, 46.24], [-2.63, 4.55, 46.25], [-1.04, 2.12, 46.23], [-0.98, 4.54, 43.96], [-5.96, 2.13, 43.96], [-4.31, 4.54, 43.96], [-4.27, 2.13, 41.67], [-2.67, 4.54, 41.67], [-1.02, 2.13, 41.67], [-0.98, 4.54, 39.38], [-5.96, 2.13, 39.38], [-4.31, 4.54, 39.38], [-4.27, 2.13, 37.1], [-2.67, 4.54, 37.1], [-1.02, 2.13, 37.1], [-0.98, 4.54, 34.81], [-5.96, 2.13, 34.81], [-4.31, 4.54, 34.81], [-4.27, 2.13, 32.52], [-2.67, 4.54, 32.52], [-1.02, 2.13, 32.52], [-0.99, 4.48, 30.22], [-5.96, 2.09, 30.23], [-4.37, 4.61, 30.29], [-4.35, 2.53, 27.89], [-2.84, 0.24, 28.2], [-0.81, 1.89, 27.87]], "relaxed_positions_A": [[-3.29, 1.47, 7.4], [-1.64, 2.42, 8.35], [-3.29, 3.37, 9.3], [-1.64, 0.95, 9.82], [-3.29, 4.84, 10.77], [-1.64, 3.89, 11.72], [-3.29, 1.47, 12.24], [-1.64, 2.42, 13.19], [-3.29, 3.37, 14.14], [-1.64, 0.95, 14.66], [-3.29, 4.84, 15.61], [-1.64, 3.89, 16.55], [-3.29, 1.47, 17.08], [-1.64, 2.42, 18.02], [-3.29, 3.37, 18.97], [-1.64, 0.95, 19.49], [-3.29, 0.0, 20.44], [-1.63, 3.83, 21.35], [-3.27, 1.4, 22.01], [-1.61, 2.59, 23.01], [-3.51, 3.62, 23.44], [-1.68, 0.93, 24.25], [-3.23, -0.21, 25.17], [-1.66, 3.36, 25.07], [0.0, 1.47, 7.4], [-4.93, 2.42, 8.35], [0.0, 3.37, 9.3], [-4.93, 0.95, 9.82], [0.0, 4.84, 10.77], [-4.93, 3.89, 11.72], [0.0, 1.47, 12.24], [-4.93, 2.42, 13.19], [0.0, 3.37, 14.14], [-4.93, 0.95, 14.66], [0.0, 4.84, 15.61], [-4.93, 3.89, 16.55], [0.0, 1.47, 17.08], [-4.93, 2.42, 18.02], [0.0, 3.37, 18.97], [-4.93, 0.95, 19.49], [0.0, 0.0, 20.44], [-4.94, 3.77, 21.18], [-0.03, 1.42, 22.02], [-4.95, 2.39, 22.71], [0.27, 3.68, 23.56], [-4.68, 1.25, 25.14], [-0.15, -0.03, 25.34], [-5.07, 3.71, 26.04], [-1.07, 4.21, 48.1], [-6.03, 1.79, 47.94], [-4.42, 4.21, 48.21], [-4.35, 1.79, 45.85], [-2.75, 4.21, 45.87], [-1.15, 1.79, 45.84], [-1.09, 4.21, 43.57], [-6.07, 1.79, 43.57], [-4.42, 4.21, 43.57], [-4.38, 1.79, 41.29], [-2.78, 4.21, 41.29], [-1.13, 1.79, 41.29], [-1.09, 4.21, 39.0], [-6.07, 1.79, 39.0], [-4.42, 4.21, 39.0], [-4.38, 1.79, 36.71], [-2.78, 4.21, 36.71], [-1.13, 1.79, 36.71], [-1.09, 4.21, 34.43], [-6.07, 1.79, 34.43], [-4.42, 4.21, 34.43], [-4.38, 1.79, 32.14], [-2.78, 4.21, 32.14], [-1.13, 1.79, 32.14], [-1.07, 4.2, 29.87], [-6.03, 1.8, 29.86], [-4.48, 4.24, 29.86], [-4.51, 2.0, 27.4], [-2.8, -0.43, 27.82], [-1.14, 1.76, 27.56]], "largest_force_eV_per_A": 0.078}, "notes_on_the_results": {"warnings": ["The joined cell has rearranged, moving an atom of F in MnF₂ by 1.3 Å, and another search could end elsewhere."]}, "run_times": ["structure search with the learned potential PET-MAD and D3 (78 atoms): 93 s on 16 vCPUs (Intel Xeon).", "r²SCAN+rVV10 potentials and edges of a bulk crystal in our DFT code, 2 runs (3 to 6 atoms): 6 s each on 16 vCPUs (AMD EPYC).", "HSE06 band edges of a bulk crystal in our DFT code, 2 runs (3 to 6 atoms): 9 to 20 s each on 16 vCPUs (AMD EPYC, Intel Xeon).", "r²SCAN+rVV10 relaxation of a slab in our DFT code, 4 runs (30 to 78 atoms): 61 to 1,969 s each on 16 vCPUs (AMD EPYC, Intel Xeon).", "r²SCAN+rVV10 single point of a slab in our DFT code, 3 runs (30 to 78 atoms): 21 to 395 s each on 16 vCPUs (AMD EPYC, Intel Xeon)."]}